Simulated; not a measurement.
{"formula": "V12Pt3Al", "space_group": "Pmmm", "property": "Bader charges", "method": {"name": "r²SCAN, with Bader's analysis of the density", "program": "our DFT code", "known_error": "In our tests on over 100 crystals, our DFT code's and VASP's mean charges of an element differed by 0.01 e in the median, and by about 0.3 e at most, in perchlorates, where our DFT code's match a calculation with all the electrons."}, "notes": ["Sites are numbered by element in the order of the structure's list, and are given only where an element's atoms differ by 0.05 e or more.", "A Bader charge is not an oxidation state: in a salt it's usually smaller, and in an alloy it also counts how the atoms share the space.", "Our own script averages the atoms' charges, and gives any maximum of the density on a bond between two like atoms of a non-metal or metalloid to those atoms.", "Electrons between the atoms, as in an electride, count as an atom's unless the density has a maximum there.", "The values leave out spin–orbit coupling."], "caution": "The crystal's structure or ground state is in some doubt; see the notes after the results.", "structure": {"cell": {"a": 4.769, "b": 4.782, "c": 9.579}, "sites": [["V", "2i", 0.2498, 0, 0], ["V", "2j", 0.2515, 0, 0.5], ["V", "2r", 0, 0.5, 0.1211], ["V", "2r", 0, 0.5, 0.3699], ["V", "4v", 0.5, 0.2491, 0.2525], ["Pt", "1f", 0.5, 0.5, 0], ["Pt", "2q", 0, 0, 0.2485], ["Al", "1h", 0.5, 0.5, 0.5]], "relaxed_in": "r²SCAN", "starting_structure": "a guess, made by putting other elements into another crystal's structure, and relaxing or resizing it with learned potentials"}, "values": {"mean_charges_e": {"V": 0.6, "Pt": -2.31, "Al": -0.25}, "charges_of_unlike_sites_e": {"V1": 0.76, "V2": 0.43, "V3": 0.77, "V4": 0.45, "V5": 0.59}, "mean_basin_volumes_Å3": {"V": 11.4, "Pt": 22.4, "Al": 14.0}}, "ground_state": {"method": "r²SCAN", "program": "our DFT code", "energy_above_hull_meV_per_atom": 22, "magnetic_order": "antiferromagnetic", "kind_of_order_is_decided_in_this_method": false}, "notes_on_the_results": {"notes": ["The remaining notes are on the crystal's structure and ground state.", "The magnetic order is undecided, since the lowest states are too close to rank with confidence. DFT often gives a metal weak moments that the real one lacks, so this one's may not be real."]}, "run_times": {"this_property": ["Our DFT code, r²SCAN single point with Bader charges (16 atoms, 448 k-points, spin-polarised): 7.4 min on 16 vCPUs (AMD EPYC)."]}}